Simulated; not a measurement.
{"reaction": "W((CH3)3CN)2(N(CH3)2)2 + H2O → W((CH3)3CNH)((CH3)3CN)(N(CH3)2)2(OH)", "what": "Addition in the gas: the H–OH bond of H2O adds across W=(CH3)3CN, with OH going to W.", "abbreviations": {"(CH3)3CN": "tert-butylimido, bound by N"}, "about": "One reaction of two uncharged molecules in the gas. The first is a precursor for atomic layer or chemical vapour deposition, a fragment of one or the product of its earlier exchanges, and the other a co-reactant, etchant, by-product or radical that it may meet. Such reactions run where doses overlap, and are only analogues of those on a surface. The reaction was listed by rule, so the same pair may react faster in another way, and its molecules may never have been made. Each is taken as a monomer, though some, such as BH3 and many of Al's, dimerise. Formulas show which atoms are joined, and no multiple bonds.", "method": {"program": "PySCF 2.15.1, in Gaussian basis sets with density fitting. Elements beyond Kr have scalar-relativistic core potentials, and lighter ones no relativity.", "search": "The learned potential OrbMol-v2 searched each molecule's shapes, conformers and spins. It sought the path from random guesses with the bonds half made, and by drawing the free molecules together, and followed each saddle down on both sides. Isomers of one complex are taken to interconvert freely.", "structures": "The lowest few forms of each molecule and the lowest path's saddles were relaxed in ωB97X-D3(BJ), in def2-TZVP with def2-SVP on C and H. So were that path's intermediates, and the reactants' complex and the deepest one where the potential binds them by over 34 kJ/mol, in one whole spin. That functional also gave the harmonic vibrations (by finite differences), the dipoles, the Mayer bond orders and the Hirshfeld charges, whose free atoms are spherical, spin-restricted Hartree–Fock ones.", "energies": "Single points on those structures in def2-TZVPD, with no counterpoise correction. ωB97M-V is the main method, and each molecule has the spin that is lowest in it. Open shells are unrestricted, and so is a singlet saddle, pair's complex or molecule with a partly filled d shell, where ωB97X-D3(BJ) finds that lower. Those states were tested for stability only in that functional, from which the others start. The d⁰ molecules of Cr, Ru and Os were tested too, unless a doubt says otherwise, but are taken as open shells only where all four functionals prefer that by 8 kJ/mol or more, since exact exchange favours it. Other singlet molecules are restricted and untested. r²SCAN has no exact exchange, and usually puts barriers too low. Spin–orbit coupling is left out, but for the levels of free O, OH and halogen atoms, which are from separate first-order PBE0 runs in our DFT code.", "thermal_terms": "Ideal gases at 1 bar, of rigid rotors with unscaled harmonic vibrations, each in one conformer. The entropy of modes under about 100 cm⁻¹ is damped by Grimme's formula. All the methods share these terms.", "rates": "Transition-state theory from the free reactants over each saddle, with Eckart's tunnelling. That is in series with their meeting, as hard spheres 5 Å across, and with the products' parting, by detailed balance with such a meeting (or for a single product, with its falling apart at kT/h). They're forward rates, in the limit of high pressure, with any complex in a steady state. An error of 10 kJ/mol changes one eightfold at 300 °C. The shared entropies' error can be tenfold too, and isn't in the spread."}, "known_errors": ["Against measurements on small molecules, ωB97M-V missed three of our five marks. Its reaction enthalpies are off by 7 kJ/mol on average (8%) in 27 cases with no transition metal, which passed, and by 20 (24%) in 14 with one, which missed. Its 16 rates of abstraction are off threefold on average, which passed. Its 12 other rates are off twentyfold, and their changes between like cases by 106%, which missed. The worst are its only two of transition metals: Ti(NMe2)4 with NH3 is ten million times too slow, for no known reason, and Fe(CO)4 with H2, which changes spin, 20,000 times too fast. Its 20 activation energies are off by 7 kJ/mol (42%), which missed. In that order CCSD(T), which lacks that Ti case, is off by 6%, 16%, elevenfold, eightfold and 21%. Four more cases have no calculated rate. Nearly all the rates are of silanes and germanes, and none is of Mo, W, Ru, Rh or Ir, nor of an exchange between centres, a silylation, an addition to an oxo or a transfer of O.", "In 47 random cases with a rate, most of them small, a separate search from other random starts gave one over ten times higher in 1 (2%), by 300,000 times, and over ten times lower in 2.", "DFT refines only the potential's lowest saddle for a stage, unless that fails. "], "molecules": {"W((CH3)3CN)2(N(CH3)2)2": {"spin": "singlet", "charges_e": ["W +0.65"], "dipole_D": 0.29, "symmetry_number": 2}, "H2O": {"spin": "singlet", "reacting_bonds": ["H–O 0.96 Å, order 1.00"], "dipole_D": 2.05, "symmetry_number": 2}, "W((CH3)3CNH)((CH3)3CN)(N(CH3)2)2(OH)": {"spin": "singlet", "reacting_bonds": ["W–O 2.00 Å, order 0.77", "H–N 1.01 Å, order 0.93"], "charges_e": ["W +0.69"], "dipole_D": 2.3, "symmetry_number": 1}}, "the_parted_bond_in_the_product": "H–O 3.65 Å, order 0.00", "reaction_enthalpy_at_298_K_kJ_mol": {"ωB97M-V": -47.6, "PW6B95-D3(BJ)": -44.8, "PBE0-D3(BJ)": -41.8, "r²SCAN-D4": -53.4, "range": "11.6 kJ/mol, 25% of their mean size", "signs": "agree"}, "of_which_zero_point_kJ_mol": 16.5, "reaction_entropy_at_298_K_J_mol_K": -172.8, "ωB97M-V_reaction_free_energy_at_1_bar_kJ_mol": {"100 °C": 16.4, "200 °C": 32.9, "300 °C": 49.0, "400 °C": 64.9}, "paths": [{"whole_spin": "singlet", "tries": 224, "path": "The lowest found. A lower one may exist.", "stages": [{"saddle_between": "the reactants' complex and the product, by descents on the potential, whose saddle is like this one", "imaginary_mode_cm-1": "1328i", "enthalpy_over_the_free_reactants_at_298_K_kJ_mol": {"ωB97M-V": 29.7, "PBE0-D3(BJ)": 28.7, "r²SCAN-D4": 18.7, "range": "11.0 kJ/mol, 43% of their mean size", "signs": "agree"}, "of_which_zero_point_kJ_mol": 3.0, "entropy_at_298_K_J_mol_K": -181.5, "parting": ["H–O 1.21 Å, order 0.53"], "forming": ["W–O 2.38 Å, order 0.39", "H–N 1.29 Å, order 0.40"], "charge_on_the_first_reactants_atoms_e": 0.09, "structure_Å": "W 0.00 0.00 0.00; C 1.70 3.35 -1.37; H 1.76 4.39 -1.72; H 2.00 2.69 -2.19; H 2.42 3.22 -0.55; C 0.28 3.03 -0.90; C -0.11 3.92 0.29; H -1.13 3.69 0.63; H 0.58 3.75 1.14; H -0.06 4.98 0.01; C -0.71 3.24 -2.06; H -1.74 2.99 -1.74; H -0.69 4.28 -2.40; H -0.46 2.59 -2.91; N 0.20 1.65 -0.48; C 2.64 1.44 2.09; H 2.16 2.16 1.42; H 2.00 1.32 2.97; H 3.61 1.85 2.41; C 2.82 0.09 1.38; C 3.71 0.26 0.14; H 4.71 0.64 0.41; H 3.84 -0.70 -0.38; H 3.25 0.97 -0.57; C 3.46 -0.92 2.34; H 3.59 -1.89 1.84; H 4.44 -0.57 2.69; H 2.81 -1.07 3.22; N 1.53 -0.43 0.96; C -0.97 -2.03 -2.05; H -1.51 -2.36 -1.15; H -1.71 -1.87 -2.85; H -0.31 -2.87 -2.38; N -0.22 -0.81 -1.80; C 0.35 -0.28 -3.02; H 1.02 -1.03 -3.50; H -0.43 -0.02 -3.76; H 0.95 0.61 -2.81; C -1.86 -0.69 2.30; H -1.13 -1.49 2.41; H -1.81 -0.02 3.18; H -2.87 -1.15 2.28; N -1.64 0.06 1.07; C -2.64 1.10 0.89; H -2.50 1.61 -0.07; H -2.61 1.85 1.70; H -3.65 0.65 0.89; O 0.06 -2.27 0.73; H 0.29 -2.90 0.04; H 1.05 -1.63 1.02"}]}], "rates": {"°C": [100, 200, 300, 400], "log10_rate_constant_cm3_per_molecule_and_s": {"ωB97M-V": [-19.4, -18.5, -17.7, -17.2], "PBE0-D3(BJ)": [-19.3, -18.3, -17.7, -17.1], "r²SCAN-D4": [-17.9, -17.3, -16.8, -16.3], "range": [1.5, 1.2, 0.9, 0.9]}, "ωB97M-V_log10_chance_per_collision": [-10.1, -9.2, -8.6, -8.0], "ωB97M-V_limited_at_300_°C_by": "a saddle", "ωB97M-V_tunnelling_factor_at_the_highest_saddle": [3.5, 2.1, 1.7, 1.4]}, "doubts": ["A single product has to lose its energy in collisions, so at a reactor's low pressure the rate can be far lower, or the product may fall apart in another way.", "Some of these results are doubtful; see the notes after them."], "notes_on_the_results": {"doubts": ["The singlet saddle didn't converge in PW6B95-D3(BJ)."]}, "run_times": ["search over shapes, conformers and spins, with the learned potential OrbMol-v2, 2 runs (47 to 50 atoms): 429 to 465 s each on 16 vCPUs (AMD EPYC).", "ωB97X-D3(BJ) relaxations and vibrations, and single points in four functionals, in PySCF, 2 runs (47 to 50 atoms): 10,201 to 20,376 s each on 32 vCPUs (AMD EPYC, Intel Xeon).", "search over shapes, conformers and spins, with the learned potential OrbMol-v2 (3 atoms): 13 s on 4 vCPUs (Intel Xeon).", "ωB97X-D3(BJ) relaxations and vibrations, and single points in four functionals, in PySCF (3 atoms): 18 s on 4 vCPUs (AMD EPYC).", "search for a reaction's path, with the learned potential OrbMol-v2 (50 atoms): 2,904 s on 16 vCPUs (AMD EPYC).", "ωB97X-D3(BJ) saddle search and vibrations, and single points in four functionals, in PySCF (50 atoms): 26,298 s on 32 vCPUs (AMD EPYC).", "search for a reaction's path, with the learned potential OrbMol-v2 (50 atoms): 3,671 s on 32 vCPUs (AMD EPYC)."]}